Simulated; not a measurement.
{"property": "how strain changes a point defect's energies", "host": "germanium", "formula": "Ge", "defect": "B on a site of Ge paired with an interstitial Li", "symbol": "B_Ge–Li_i", "method": "Plane-wave PAW DFT, in a supercell of 256 sites with one k-point away from Γ, Gaussian smearing of 0.01 eV and no symmetry, at 0 K and without vibrations, dispersion or spin–orbit coupling. Each charge starts from its own lowest site, structure and spin, which a search of many sites, rebonded shapes and random moves had found in r²SCAN and HSE06, without strain and with an older build. HSE06 relaxed the atoms to 0.005 eV/Å without strain, and to 0.01 at each strain of the series. DD-r²SCAN and r²SCAN each moved the atoms again, without strain. Each method has its own lattice and elastic constants, and its cutoff's middle is 390 eV in HSE06, 450 eV in DD-r²SCAN and 450 eV in r²SCAN. DD-r²SCAN is a dielectric-dependent global hybrid on r²SCAN, whose 5.8% of exact exchange is the inverse of r²SCAN's optical permittivity. Each relaxed cell was searched for lower electronic states. A strained one starts from the unstrained structure and magnetic order, so another form may come lower under strain. Dipoles come from the stress less the perfect supercell's, averaged over the defect's own symmetry.", "known_error": "Against measurements, and as a share of their mean size, HSE06 missed the volumes of 12 dopants in Si, Ge, GaAs and diamond by 20% on average, the pressure shifts of 16 levels in Si, Ge, GaAs and InP by 19%, and the traceless dipoles of 6 defects in Si and diamond by 26%, with every clear sign right. Most of those levels' shifts are largely the band's own. No other host was checked, and so no oxide or nitride.", "definitions": "Strain and stress are positive in tension. The conventional cell's a lies along x and its b in the plane of x and y, and tensors are listed as xx, yy, zz, yz, xz and xy. The elastic dipole is minus the formation energy's slope in the strain, with the atoms' chemical potentials fixed. The relaxation volume is that energy's slope in the pressure, where 1 Å³ is 6.24 meV/GPa. It's the crystal's change of volume at a fixed number of sites. An atom's listed neighbours are only its nearest, and may leave out bonds that are over about a tenth longer. Germanium's gap and conduction edge are taken at L, as in the real crystal, though a method can put Γ lower. Under biaxial strain the crystal is a film on the named plane with a free face, and under uniaxial stress a bar along the named direction with free sides, both by linear elasticity. Slopes are for the printed orientation under each equivalent plane or direction. The series takes at each sign the one that lowers the energy most, as if the defect could turn.", "notes": ["In this host relaxation volumes, and the slopes that follow from them, depend on the supercell's size. In r²SCAN a larger supercell changed 9 of 13 tested states' relaxation volumes in this host by 12 to 36%."], "host_crystal": {"space_group": "Fd-3m", "a_b_c_Å": {"HSE06": [5.686, 5.686, 5.686], "DD-r²SCAN": [5.667, 5.667, 5.667], "r²SCAN": [5.676, 5.676, 5.676]}, "volume_per_atom_Å3": {"HSE06": 22.98, "DD-r²SCAN": 22.75, "r²SCAN": 22.86}, "bulk_modulus_GPa": {"HSE06": 72, "DD-r²SCAN": 74, "r²SCAN": 72}, "elastic_constants_in_HSE06_GPa": {"C11": 128, "C12": 44, "C44": 68}, "band_gap_eV": {"HSE06": 0.74, "DD-r²SCAN": 0.67, "r²SCAN": 0.43}, "gap_under_pressure_meV_per_GPa": {"HSE06": 50.6, "DD-r²SCAN": 48.3, "r²SCAN": 46.5}}, "states": [{"charge": 0, "net_spin_μB": 0, "structure_in_HSE06": {"point_group_within_0.04_Å": "3m", "in_words": "One B has 4 Ge at 2.15 to 2.20 Å and 1 Li at 2.29 Å, and lies on a site of Ge, which in the perfect crystal has 4 neighbours at a mean 2.46 Å. One Li lies between the sites, with 1 B at 2.29 Å and 6 Ge at 2.54 to 2.64 Å. The host's other largest moves are Ge by 0.31 Å.", "nearest_atoms_Å": ["B -0.66 -0.66 0.66", "Li 0.66 0.66 -0.66", "Ge -1.90 -1.91 1.91", "Ge 0.58 -1.98 -0.58", "Ge -1.98 0.58 -0.58", "Ge 0.58 0.58 1.98", "Ge 2.16 2.16 0.74", "Ge 2.16 -0.74 -2.16", "Ge -0.74 2.16 -2.16"]}, "Bader_charges_and_volumes_in_HSE06": "B -0.48 e and 13.7 Å³; Li +0.85 e and 3.2 Å³", "elastic_dipole_eV": {"HSE06": [-6.9, -6.9, -6.9, 0.5, 0.5, -0.5], "DD-r²SCAN": [-6.5, -6.5, -6.5, 0.5, 0.5, -0.5], "r²SCAN": [-6.4, -6.4, -6.4, 0.5, 0.5, -0.5]}, "relaxation_volume_Å3": {"HSE06": -15.3, "DD-r²SCAN": -14.2, "r²SCAN": -14.3}, "slopes_of_the_formation_energy": {"meV_per_%_of_biaxial_strain": {"(0 0 1), (0 1 0), (1 0 0)": {"HSE06": 90, "DD-r²SCAN": 85, "r²SCAN": 84}}, "meV_per_%_of_strain_under_uniaxial_stress": {"[1 1 0], [1 0 -1], [0 1 -1]": {"HSE06": 49, "DD-r²SCAN": 47, "r²SCAN": 46}, "[1 -1 0], [0 1 1], [1 0 1]": {"HSE06": 39, "DD-r²SCAN": 37, "r²SCAN": 36}}}}], "agreement_of_the_methods": "Each of the defect's volumes and slopes has 3 methods. Of the 4 that aren't close to zero, they agree on every sign, and their range is a median 7% of the largest size.", "series_in_HSE06": {"hydrostatic_pressure": {"volume_change_%": [-1.5, 0.0, 1.5], "pressure_GPa": [1.13, 0.0, -1.04], "band_gap_eV": [0.796, 0.74, 0.686], "charge_0": {"change_in_formation_energy_meV": [-106, 0, 101], "mean_distance_from_B_to_its_4_nearest_Ge_Å": [2.177, 2.189, 2.202], "mean_distance_from_Li_to_its_1_nearest_B_Å": [2.277, 2.288, 2.291]}}, "biaxial_strain_on_(0 0 1)_unless_another_is_named": {"strain_%": [-2.0, -1.0, 0.0, 1.0, 2.0], "stress_GPa": [-3.05, -1.47, 0.0, 1.36, 2.62], "volume_change_per_unit_strain": 1.3, "band_gap_eV": [0.715, 0.735, 0.74, 0.598, 0.45], "charge_0": {"change_in_formation_energy_meV": [-184, -91, 0, 89, 176], "mean_distance_from_B_to_its_4_nearest_Ge_Å": [2.168, 2.179, 2.189, 2.2, 2.211], "mean_distance_from_Li_to_its_1_nearest_B_Å": [2.272, 2.28, 2.288, 2.295, 2.301]}}, "uniaxial_stress_along_[1 1 0]_unless_another_is_named": {"strain_%": [-1.0, 0.0, 1.0], "stress_GPa": [-1.42, 0.0, 1.35], "volume_change_per_unit_strain": 0.64, "band_gap_eV": [0.639, 0.74, 0.616], "charge_0": {"direction": ["[1 1 0]", null, "[1 -1 0]"], "change_in_formation_energy_meV": [-49, 0, 38], "mean_distance_from_B_to_its_4_nearest_Ge_Å": [2.184, 2.189, 2.195], "mean_distance_from_Li_to_its_1_nearest_B_Å": [2.281, 2.288, 2.288]}}}, "run_times": ["HSE06 relaxation and search for lower states of the perfect supercell, in the DFT code (256 atoms): 84 s on one H200.", "HSE06 relaxation and search for lower states, in the DFT code (257 atoms): 88 s on one H100.", "HSE06 relaxations and searches for lower states under strain of the perfect supercell, in the DFT code, 4 runs (256 atoms): 146 to 266 s each on one H200.", "HSE06 relaxations and searches for lower states under strain, in the DFT code (257 atoms): 657 s on one H100.", "DD-r²SCAN relaxation and search for lower states of the perfect supercell, in the DFT code (256 atoms): 108 s on one H200.", "DD-r²SCAN relaxation and search for lower states, in the DFT code (257 atoms): 106 s on one H100.", "r²SCAN relaxation and search for lower states of the perfect supercell, in the DFT code (256 atoms): 252 s on 32 vCPUs (AMD EPYC).", "r²SCAN relaxation and search for lower states, in the DFT code (257 atoms): 483 s on 32 vCPUs (AMD EPYC 9755)."]}